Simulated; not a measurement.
{"material": "P-6m2 WC(10-10) on Pbam PbZrO₃(001)", "family": "metals on semiconductors and insulators", "design": {"substrate": "PbZrO3", "film": "WC", "fit": 1}, "method": "One abrupt interface between two stoichiometric slabs in vacuum, at 0 K, with the film strained to the substrate. Indices are on the axes of each space group's standard setting. Each crystal was relaxed beforehand in r²SCAN+rVV10 in VASP. The learned potential PET-MAD ranked its faces and endings, and with D3 chose the arrangement, and but for magnetic metals and some other magnets set the film's thinning and inner displacements and each slab's far face, which DFT holds as they are. r²SCAN+rVV10 in our DFT code (PAW, 480 eV, dipole correction) relaxed up to 6 Å on each side of the interface, and the same atoms of each slab alone, for up to three pairs of endings. The values are those of the pair with the highest work of separation less the cost of its two cuts, which is the potential's less what the bare slabs gain in DFT. Band edges are those of the unstrained bulk crystals in HSE06, plus any spin–orbit shift from r²SCAN in VASP, lined up by the atoms' potentials in each slab's middle, and followed to the interface along any field there.", "check_against_measurements": {"summary": "The barriers were compared with published measurements on 249 pairs, whatever face was measured and with a pair's two barriers related by its measured gap, and were 0.45 eV off for electrons and 0.53 for holes (root mean square), with the largest misses on wide gaps. Their differences between two substrates under one metal beat predicting none, though for electrons only narrowly without the gaps of over 5 eV, but those between two metals on one substrate didn't: they were 0.44 eV off against 0.38, though 70% of those measured at 0.2 eV or more had the right sign. The works were compared with those of 62 pairs, mostly from liquid drops on ceramics or glass and then raised by 28% (the median by which the solid metals' calculated surface energies exceed their liquids' measured surface tensions), and were 0.76 J/m² too high on average, most of all on nitrides, SiC and diamond, and their differences were worse than predicting none (1.04 against 0.54 J/m²). The dipole is unchecked. Where two metals' barriers were calculated to differ by 0.65 eV or more, the measured difference was typically a third of that, so a ranking of metals is the calculation's, and may not hold in real contacts. The 25 electron barriers that were calculated at 0.6 eV or less, with 1.5 eV or more for holes, were 0.5 eV too low on average. About a fifth of the library was added after this comparison: most of its magnets, ordered alloys and semimetals, every crystal of over 24 atoms, and those with Pr, Nd or a noble gas. Eleven electron barriers with those metals, seven of them Cr's, were then 0.77 eV off, or 0.43 without Cr on BN, which was 2.2 eV too low. Three more were stopped unfinished.", "properties": {"electron barrier": {"bar": "missed, with an error in a change of substrate of 0.63 eV, against a bar of 0.40 and 1.31 for predicting no change", "least_change_taken_as_resolved": "0.65 eV"}, "hole barrier": {"bar": "missed, with an error in a change of substrate of 0.80 eV, against a bar of 0.40 and 1.71 for predicting no change", "least_change_taken_as_resolved": "0.8 eV"}}, "failed": {"a barrier's change between two metals on one substrate": "an error of 0.44 eV, against a bar of 0.40 and 0.38 for predicting no change", "work of separation": "an error in a change of 1.04 J/m², against a bar of 0.45 and 0.54 for predicting no change"}}, "known_limit": "Against measurements of liquid metals on crystals with a gap, this method's works of separation did worse than predicting no change. They are those of ideal, clean faces, and can be many times the measured ones, above all on diamond, SiC and nitrides.", "warnings": ["Only those faces of PbZrO₃ that have small cells were tried, so it may have one of lower energy.", "Nothing tests how far the two crystals would react in time, or whether this interface could be grown. Other faces, endings or oxygen contents can give very different values."], "substrate": {"formula": "PbZrO3", "space_group": "Pbam", "lattice_lengths_A": [5.88, 11.804, 8.193], "face": "(001)", "cells_in_the_ending": 1, "outer_planes_before_relaxing": "O₄, Zr₄O₄ at 0.5 Å, Pb₄O₄ at 2.4 Å", "on_the_relaxed_bare_face": "each element's outermost atom lies at a depth of 0.0 Å for O, 0.4 Å for Zr and 2.2 Å for Pb", "hse06_gap_eV": 3.53, "r2scan_rvv10_gap_without_spin_orbit_coupling_eV": 3.12, "spin_orbit_coupling_included": true, "bare_ionisation_energy_eV": 5.81, "bare_electron_affinity_eV": 2.28}, "film": {"formula": "WC", "space_group": "P-6m2", "lattice_lengths_A": [2.905, 2.905, 2.833], "face": "(10-10)", "cells_in_the_ending": 1, "outer_planes_before_relaxing": "C, W at 0.8 Å, C at 2.5 Å", "on_the_relaxed_bare_face": "each element's outermost atom lies at a depth of 0.0 Å for C and 0.6 Å for W", "note": "The lattice lengths are the unstrained crystal's, and the bare levels the strained film's.", "bare_work_function_eV": 5.34}, "fit": "8 cells of WC(10-10) on 1 of PbZrO₃(001), with [0001] along [100], in 69.4 Å² and 200 atoms; the film is strained by +3.8% and +1.6% in the plane and −1.6% along its normal", "values": {"electron_barrier_eV": 1.51, "hole_barrier_eV": 2.03, "work_of_separation_J_per_m2": 1.52, "shortest_distance_across_A": 2.22, "interface_dipole_eV": 1.55}, "standard_errors": {"work_of_separation_J_per_m2": 0.01, "interface_dipole_eV": 0.02, "shortest_distance_across_A": 0.02}, "definitions": {"electron_barrier_eV": "The substrate's conduction edge less the Fermi level.", "hole_barrier_eV": "The Fermi level less the substrate's valence edge.", "work_of_separation_J_per_m2": "The energy to part the interface into two relaxed slabs, with the film still strained.", "shortest_distance_across_A": "The shortest distance between an atom of the substrate and one of the film.", "interface_dipole_eV": "How far joining raises the film's levels against the substrate's, from where a common vacuum level puts them.", "standard_errors": "Rough allowances for tied endings, a field in a slab, charge in r²SCAN's bands or a semimetal's gap on the k-mesh. They aren't statistical, and leave out the method's own error."}, "search": ["the learned potential PET-MAD, with D3's dispersion, relaxed 30 placings of 3 pairs of endings, and has a work of separation of 1.40 J/m² for this one", "PbZrO₃ ends, before relaxing and in one cell of its face, in O₄, Zr₄O₄ at 0.5 Å, Pb₄O₄ at 2.4 Å", "WC ends, before relaxing and in one cell of its face, in C, W at 0.8 Å, C at 2.5 Å"], "other_endings": ["in the same DFT with PbZrO₃ ending in Zr₄O₄, O₄ at 0.5 Å, Pb₄O₄ at 2.3 Å, which ranks 0.02 J/m² behind: electron barrier 1.50 eV, hole barrier 2.03 eV, dipole +1.59 eV and work of separation 1.50 J/m², with a bare ionisation energy of 5.78 eV for PbZrO₃ and C–Zr nearest across (its joined cell's furthest atom, of C, moved 0.30 Å)", "in the same DFT with PbZrO₃ ending in Pb₄O₄, Zr₄O₄ at 1.9 Å, O₄ at 2.3 Å, which ranks 0.75 J/m² behind: electron barrier 1.83 eV, hole barrier 1.70 eV, dipole +1.67 eV and work of separation 0.78 J/m², with a bare ionisation energy of 5.37 eV for PbZrO₃ and C–O nearest across (its joined cell's furthest atom, of O, moved 1.22 Å; less sure, for a rearranged joined cell and the start of a reaction or of mixing)", "another pair of endings ties with the first, in this ranking or in the potential's alone, so its values could have come first"], "bonding": "shortest distance across 2.22 Å (W–O, the film's atom first); contacts within 1.17 times their covalent radii and 0.7 Å of both atoms' shortest: W–O 5.8 per nm² at 2.22–2.32 Å, C–Zr 5.8 per nm² at 2.25 Å", "structure": {"cell_A": [[5.88, 0.0, 0.0], [0.0, 11.804, 0.0], [0.0, 0.0, 50.4]], "symbols": "Pb Pb Pb Pb O O O O O O O O Zr Zr Zr Zr O O O O Pb Pb Pb Pb O O O O O O O O Zr Zr Zr Zr O O O O Pb Pb Pb Pb O O O O O O O O Zr Zr Zr Zr O O O O Pb Pb Pb Pb O O O O O O O O Zr Zr Zr Zr O O O O Pb Pb Pb Pb O O O O O O O O Zr Zr Zr Zr O O O O Pb Pb Pb Pb O O O O O O O O Zr Zr Zr Zr O O O O W C W C W C W C W C W C W C W C W C W C W C W C W C W C W C W C W C W C W C W C W C W C W C W C W C W C W C W C W C W C W C W C W C W C W C W C W C W C W C W C", "substrate_atoms": 120, "positions_from_the_learned_potential_A": [[0.82, 1.59, 7.47], [4.79, 10.03, 7.81], [3.76, 4.32, 7.47], [1.85, 7.67, 7.81], [1.24, 9.85, 7.77], [4.61, 2.26, 7.94], [4.18, 7.85, 7.77], [1.67, 3.64, 7.94], [0.28, 0.32, 9.36], [3.23, 5.58, 9.37], [0.26, 6.09, 9.6], [3.19, 11.62, 9.6], [4.49, 7.27, 9.74], [1.43, 4.41, 9.87], [4.36, 1.49, 9.87], [1.54, 10.44, 9.74], [5.47, 9.19, 9.88], [0.03, 3.01, 10.38], [2.97, 2.89, 10.38], [2.53, 8.52, 9.88], [1.24, 1.54, 11.86], [4.63, 10.25, 11.87], [4.18, 4.36, 11.86], [1.69, 7.46, 11.87], [1.18, 10.56, 11.8], [4.71, 1.02, 11.88], [4.12, 7.15, 11.8], [1.77, 4.88, 11.88], [0.18, 2.82, 13.64], [5.7, 8.99, 13.64], [2.76, 8.72, 13.64], [3.12, 3.09, 13.64], [1.42, 4.43, 13.91], [4.46, 7.37, 13.91], [1.52, 10.34, 13.91], [4.36, 1.47, 13.91], [0.0, 5.9, 14.09], [2.94, 0.0, 14.09], [0.0, 0.0, 14.3], [2.94, 5.9, 14.3], [1.19, 1.45, 15.95], [4.69, 10.35, 15.95], [4.13, 4.45, 15.95], [1.75, 7.35, 15.95], [1.32, 9.95, 15.95], [4.56, 1.86, 15.95], [4.26, 7.76, 15.95], [1.62, 4.04, 15.95], [0.0, 0.0, 17.61], [2.94, 5.9, 17.61], [0.0, 5.9, 17.82], [2.94, 0.0, 17.82], [4.46, 7.37, 18.0], [1.42, 4.43, 18.0], [4.36, 1.47, 18.0], [1.52, 10.34, 18.0], [5.7, 8.99, 18.27], [0.18, 2.82, 18.27], [3.12, 3.09, 18.27], [2.76, 8.72, 18.27], [1.23, 1.52, 20.05], [4.65, 10.28, 20.05], [4.17, 4.38, 20.05], [1.71, 7.42, 20.05], [1.18, 10.69, 20.05], [4.7, 1.11, 20.05], [4.12, 7.01, 20.05], [1.76, 4.79, 20.05], [0.18, 2.82, 21.84], [5.7, 8.99, 21.84], [2.76, 8.72, 21.84], [3.12, 3.09, 21.84], [1.42, 4.43, 22.1], [4.46, 7.37, 22.1], [1.52, 10.34, 22.1], [4.36, 1.47, 22.1], [0.0, 5.9, 22.28], [2.94, 0.0, 22.28], [0.0, 0.0, 22.49], [2.94, 5.9, 22.49], [1.19, 1.45, 24.15], [4.69, 10.35, 24.15], [4.13, 4.45, 24.15], [1.75, 7.35, 24.15], [1.32, 9.95, 24.15], [4.56, 1.86, 24.15], [4.26, 7.76, 24.15], [1.62, 4.04, 24.15], [0.0, 0.0, 25.81], [2.94, 5.9, 25.81], [5.88, 5.9, 25.97], [2.94, 0.0, 25.97], [4.46, 7.36, 26.2], [1.42, 4.45, 26.2], [4.36, 1.46, 26.2], [1.52, 10.35, 26.2], [5.73, 8.96, 26.49], [0.16, 2.84, 26.49], [3.1, 3.06, 26.49], [2.79, 8.74, 26.49], [1.25, 1.56, 28.26], [4.63, 10.25, 28.26], [4.19, 4.34, 28.26], [1.68, 7.47, 28.26], [1.21, 10.77, 28.24], [4.68, 1.03, 28.24], [4.15, 6.93, 28.24], [1.74, 4.87, 28.24], [0.06, 2.92, 29.88], [5.82, 8.89, 29.88], [2.87, 8.81, 29.89], [3.0, 2.98, 29.88], [1.42, 4.42, 30.26], [4.44, 7.39, 30.26], [1.51, 10.32, 30.26], [4.37, 1.49, 30.26], [0.0, 5.91, 30.65], [2.95, 11.8, 30.65], [0.0, 0.0, 30.75], [2.94, 5.9, 30.75], [5.88, 8.85, 42.93], [1.47, 7.38, 42.26], [5.88, 7.38, 40.56], [1.46, 8.85, 39.72], [5.88, 8.85, 38.07], [1.47, 7.38, 37.25], [0.0, 7.37, 35.58], [1.47, 8.85, 34.85], [0.01, 8.85, 33.15], [1.47, 7.42, 32.62], [5.88, 5.9, 42.93], [1.47, 4.43, 42.26], [5.88, 4.43, 40.56], [1.46, 5.9, 39.72], [5.88, 5.9, 38.07], [1.47, 4.43, 37.25], [0.0, 4.43, 35.58], [1.47, 5.9, 34.75], [0.0, 5.9, 32.97], [1.47, 4.34, 32.51], [5.88, 2.95, 42.93], [1.47, 1.48, 42.26], [5.88, 1.48, 40.56], [1.46, 2.95, 39.72], [5.88, 2.95, 38.07], [1.47, 1.48, 37.25], [0.0, 1.46, 35.58], [1.47, 2.95, 34.85], [0.01, 2.95, 33.15], [1.48, 1.52, 32.62], [5.88, 11.8, 42.93], [1.47, 10.33, 42.26], [5.88, 10.33, 40.56], [1.46, 0.0, 39.72], [5.88, 11.8, 38.07], [1.47, 10.33, 37.25], [0.0, 10.34, 35.58], [1.47, 11.8, 34.75], [0.01, 11.8, 32.92], [1.48, 10.25, 32.51], [2.94, 8.85, 42.93], [4.41, 7.38, 42.26], [2.94, 7.38, 40.56], [4.4, 8.85, 39.72], [2.94, 8.85, 38.07], [4.41, 7.38, 37.25], [2.94, 7.37, 35.58], [4.41, 8.85, 34.85], [2.95, 8.85, 33.15], [4.42, 7.45, 32.51], [2.94, 5.9, 42.93], [4.41, 4.43, 42.26], [2.94, 4.43, 40.56], [4.4, 5.9, 39.72], [2.94, 5.9, 38.07], [4.41, 4.43, 37.25], [2.94, 4.43, 35.58], [4.41, 5.9, 34.75], [2.95, 5.9, 32.93], [4.42, 4.38, 32.62], [2.94, 2.95, 42.93], [4.41, 1.48, 42.26], [2.94, 1.48, 40.56], [4.4, 2.95, 39.72], [2.94, 2.95, 38.07], [4.41, 1.48, 37.25], [2.94, 1.47, 35.58], [4.41, 2.95, 34.85], [2.95, 2.95, 33.15], [4.41, 1.55, 32.51], [2.94, 11.8, 42.93], [4.41, 10.33, 42.26], [2.94, 10.33, 40.56], [4.4, 0.0, 39.72], [2.94, 11.8, 38.07], [4.41, 10.33, 37.25], [2.94, 10.34, 35.58], [4.41, 11.8, 34.75], [2.95, 11.8, 32.98], [4.41, 10.28, 32.62]], "relaxed_positions_A": [[0.82, 1.59, 7.47], [4.79, 10.03, 7.81], [3.76, 4.32, 7.47], [1.85, 7.67, 7.81], [1.24, 9.85, 7.77], [4.61, 2.26, 7.94], [4.18, 7.85, 7.77], [1.67, 3.64, 7.94], [0.28, 0.32, 9.36], [3.23, 5.58, 9.37], [0.26, 6.09, 9.6], [3.19, 11.62, 9.6], [4.49, 7.27, 9.74], [1.43, 4.41, 9.87], [4.36, 1.49, 9.87], [1.54, 10.44, 9.74], [5.47, 9.19, 9.88], [0.03, 3.01, 10.38], [2.97, 2.89, 10.38], [2.53, 8.52, 9.88], [1.24, 1.54, 11.86], [4.63, 10.25, 11.87], [4.18, 4.36, 11.86], [1.69, 7.46, 11.87], [1.18, 10.56, 11.8], [4.71, 1.02, 11.88], [4.12, 7.15, 11.8], [1.77, 4.88, 11.88], [0.18, 2.82, 13.64], [5.7, 8.99, 13.64], [2.76, 8.72, 13.64], [3.12, 3.09, 13.64], [1.42, 4.43, 13.91], [4.46, 7.37, 13.91], [1.52, 10.34, 13.91], [4.36, 1.47, 13.91], [0.0, 5.9, 14.09], [2.94, 0.0, 14.09], [0.0, 0.0, 14.3], [2.94, 5.9, 14.3], [1.19, 1.45, 15.95], [4.69, 10.35, 15.95], [4.13, 4.45, 15.95], [1.75, 7.35, 15.95], [1.32, 9.95, 15.95], [4.56, 1.86, 15.95], [4.26, 7.76, 15.95], [1.62, 4.04, 15.95], [0.0, 0.0, 17.61], [2.94, 5.9, 17.61], [0.0, 5.9, 17.82], [2.94, 0.0, 17.82], [4.46, 7.37, 18.0], [1.42, 4.43, 18.0], [4.36, 1.47, 18.0], [1.52, 10.34, 18.0], [5.7, 8.99, 18.27], [0.18, 2.82, 18.27], [3.12, 3.09, 18.27], [2.76, 8.72, 18.27], [1.23, 1.52, 20.05], [4.65, 10.28, 20.05], [4.17, 4.38, 20.05], [1.71, 7.42, 20.05], [1.18, 10.69, 20.05], [4.7, 1.11, 20.05], [4.12, 7.01, 20.05], [1.76, 4.79, 20.05], [0.18, 2.82, 21.84], [5.7, 8.99, 21.84], [2.76, 8.72, 21.84], [3.12, 3.09, 21.84], [1.42, 4.43, 22.1], [4.46, 7.37, 22.1], [1.52, 10.34, 22.1], [4.36, 1.47, 22.1], [0.0, 5.9, 22.28], [2.94, 0.0, 22.28], [0.0, 0.0, 22.49], [2.94, 5.9, 22.49], [1.19, 1.45, 24.15], [4.69, 10.35, 24.15], [4.13, 4.45, 24.15], [1.75, 7.35, 24.15], [1.32, 9.95, 24.15], [4.56, 1.86, 24.15], [4.26, 7.76, 24.15], [1.62, 4.04, 24.15], [0.0, 0.0, 25.81], [2.94, 5.9, 25.81], [5.88, 5.9, 25.97], [2.94, 0.0, 25.97], [4.46, 7.36, 26.19], [1.42, 4.45, 26.19], [4.36, 1.46, 26.19], [1.52, 10.35, 26.19], [5.73, 8.97, 26.49], [0.16, 2.84, 26.49], [3.1, 3.06, 26.49], [2.79, 8.74, 26.49], [1.26, 1.57, 28.27], [4.62, 10.23, 28.27], [4.2, 4.33, 28.27], [1.68, 7.47, 28.27], [1.21, 10.78, 28.24], [4.67, 1.03, 28.24], [4.15, 6.93, 28.24], [1.73, 4.88, 28.24], [0.05, 2.92, 29.91], [5.83, 8.88, 29.91], [2.89, 8.82, 29.91], [2.99, 2.98, 29.91], [1.44, 4.43, 30.25], [4.45, 7.37, 30.25], [1.51, 10.34, 30.25], [4.38, 1.47, 30.25], [0.0, 5.9, 30.69], [2.94, 11.8, 30.68], [0.0, 0.0, 30.76], [2.94, 5.9, 30.76], [5.88, 8.85, 42.94], [1.47, 7.38, 42.27], [5.88, 7.38, 40.57], [1.47, 8.85, 39.73], [5.88, 8.85, 38.07], [1.47, 7.38, 37.25], [-0.0, 7.37, 35.59], [1.47, 8.86, 34.82], [-0.0, 8.85, 33.14], [1.46, 7.41, 32.6], [5.88, 5.9, 42.94], [1.47, 4.43, 42.27], [5.88, 4.43, 40.57], [1.47, 5.9, 39.73], [5.88, 5.9, 38.07], [1.47, 4.43, 37.25], [0.0, 4.43, 35.59], [1.47, 5.9, 34.74], [0.0, 5.9, 33.0], [1.47, 4.35, 32.5], [5.88, 2.95, 42.94], [1.47, 1.47, 42.27], [5.88, 1.47, 40.57], [1.47, 2.95, 39.73], [5.88, 2.95, 38.07], [1.47, 1.48, 37.25], [-0.0, 1.47, 35.59], [1.47, 2.96, 34.82], [0.0, 2.95, 33.14], [1.48, 1.51, 32.6], [5.88, 11.8, 42.94], [1.47, 10.33, 42.27], [5.88, 10.33, 40.57], [1.47, -0.0, 39.73], [5.88, 11.8, 38.07], [1.47, 10.33, 37.25], [0.0, 10.33, 35.59], [1.47, 11.8, 34.74], [0.0, 11.8, 32.98], [1.47, 10.25, 32.5], [2.94, 8.85, 42.94], [4.41, 7.38, 42.27], [2.94, 7.38, 40.57], [4.41, 8.85, 39.73], [2.94, 8.85, 38.07], [4.41, 7.38, 37.25], [2.94, 7.37, 35.59], [4.41, 8.85, 34.82], [2.94, 8.85, 33.14], [4.41, 7.45, 32.5], [2.94, 5.9, 42.94], [4.41, 4.43, 42.27], [2.94, 4.43, 40.57], [4.41, 5.9, 39.73], [2.94, 5.9, 38.07], [4.41, 4.43, 37.25], [2.94, 4.43, 35.59], [4.41, 5.91, 34.74], [2.94, 5.9, 32.98], [4.42, 4.39, 32.6], [2.94, 2.95, 42.94], [4.41, 1.47, 42.27], [2.94, 1.47, 40.57], [4.41, 2.95, 39.73], [2.94, 2.95, 38.07], [4.41, 1.48, 37.25], [2.94, 1.47, 35.59], [4.41, 2.95, 34.82], [2.94, 2.95, 33.14], [4.41, 1.55, 32.5], [2.94, 11.8, 42.94], [4.41, 10.33, 42.27], [2.94, 10.33, 40.57], [4.41, -0.0, 39.73], [2.94, 11.8, 38.07], [4.41, 10.33, 37.25], [2.94, 10.33, 35.59], [4.41, 11.81, 34.74], [2.94, 11.8, 33.0], [4.4, 10.29, 32.6]], "largest_force_eV_per_A": 0.009}, "run_times": ["structure search with the learned potential PET-MAD and D3 (200 atoms): 867 s on 16 vCPUs (AMD EPYC).", "r²SCAN+rVV10 potentials and edges of a bulk crystal in our DFT code (40 atoms): 16 s on 16 vCPUs (Intel Xeon).", "HSE06 band edges of a bulk crystal in our DFT code (40 atoms): 50 s on 60 vCPUs (AMD EPYC).", "r²SCAN+rVV10 relaxation of a slab in our DFT code, 7 runs (80 to 200 atoms): 91 to 1,329 s each on 16 vCPUs (AMD EPYC, Intel Xeon).", "r²SCAN+rVV10 single point of a slab in our DFT code, 3 runs (200 atoms): 368 to 491 s each on 60 vCPUs (AMD EPYC, Intel Xeon).", "r²SCAN+rVV10 single point of a slab in our DFT code, 4 runs (80 to 120 atoms): 88 to 226 s each on 16 vCPUs (AMD EPYC)."]}